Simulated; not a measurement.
{"series": "Adsorption of compounds of Mo on hydroxylated monoclinic HfO₂(-111), with 2.3 terminal OH and 2.3 bridging OH per nm²", "what_changes": "the ligands", "about": "These values are gathered from the members' own records, and the series may have further members that aren't given here. A pair of members is compared in the methods that have both. The methods disagree on it if two put it in opposite orders, each by more than any stated margin, and it's otherwise too close to tell if one is within that margin. Signs are counted likewise. A percentage is null where the mean size is within the margin. Agreement between methods doesn't show that they're right.", "quantities": [{"quantity": "adsorption energy, in eV", "methods_and_checks": ["Plane-wave PAW DFT, with one adsorbate in a periodic slab's cell. A learned potential proposed the poses, r²SCAN+rVV10 relaxed the best, and the other functionals took its lowest structure, which they relaxed again on metals and left as it was elsewhere, so another form may be lower in them. Each value is for the lowest structure found in which the adsorbate stays whole, counted from the clean slab and the free adsorbate, and is negative for binding. A member that reacted in every start, or in effect in its lowest structure, is missing. Reactions weren't searched for and no barrier was calculated, so a member with no remark on a lower product may be only metastable too. Members can also differ in their cell, as each one's coverage shows, and unlike surfaces in their slab's thickness and in how fully they're ended."], "members": [{"member": "MoO2Cl2", "note": "0.8 per nm²; O bonded to the surface's Hf at 2.17 Å; its class is unchecked against measurements", "r²SCAN+rVV10": -2.41, "rev-vdW-DF2": -1.9, "RPBE-D3": -1.52, "HSE06-D3": -2.44, "ωB97M-V": -2.41}, {"member": "MoOCl4", "note": "0.8 per nm²; Mo bonded to the surface's O at 1.83 Å, with 1 Mo–Cl bond much stretched, with 1 O–H bond of the slab opened; its class is unchecked against measurements; its own record has a doubt", "r²SCAN+rVV10": -2.59, "rev-vdW-DF2": -2.14, "RPBE-D3": -2.2, "HSE06-D3": -2.84, "ωB97M-V": -2.72}, {"member": "MoCl5", "note": "0.8 per nm²; Mo bonded to the surface's O at 1.74 Å, hydrogen-bonded, with 1 Mo–Cl bond much stretched, with 1 O–H bond of the slab opened; its class is unchecked against measurements; its own record has a doubt", "r²SCAN+rVV10": -3.17, "rev-vdW-DF2": -2.61, "RPBE-D3": -2.69, "HSE06-D3": -3.51, "ωB97M-V": -3.41}, {"member": "MoF6", "note": "0.8 per nm²; Mo bonded to the surface's O at 1.95 Å, hydrogen-bonded, with 1 Mo–F bond much stretched; its class is unchecked against measurements; its own record has a doubt", "r²SCAN+rVV10": -2.8, "rev-vdW-DF2": -2.04, "RPBE-D3": -1.39, "HSE06-D3": -2.52, "ωB97M-V": -2.71}, {"member": "Mo(CO)6", "note": "0.8 per nm²; O bonded to the surface's Hf at 2.22 Å, hydrogen-bonded, with 1 O–H bond of the slab opened; its class is unchecked against measurements", "r²SCAN+rVV10": -1.2, "rev-vdW-DF2": -0.75, "RPBE-D3": -0.38, "HSE06-D3": -1.21, "ωB97M-V": -0.97}, {"member": "Mo(C6H6)2", "note": "0.8 per nm²; C partly bonded to the surface's Hf at 2.93 Å; its class is unchecked against measurements", "r²SCAN+rVV10": -0.84, "rev-vdW-DF2": -0.65, "RPBE-D3": -0.71, "HSE06-D3": -0.96, "ωB97M-V": -0.89}, {"member": "Mo(NMe2)4", "note": "0.8 per nm²; N bonded to the surface's Hf at 2.35 Å; its class is unchecked against measurements", "r²SCAN+rVV10": -2.02, "rev-vdW-DF2": -1.08, "RPBE-D3": -1.17, "HSE06-D3": -1.89, "ωB97M-V": -2.09}, {"member": "Mo(NtBu)2(NMe2)2", "note": "0.6 per nm²; N bonded to the surface's Hf at 2.35 Å; its class is unchecked against measurements", "r²SCAN+rVV10": -2.11, "rev-vdW-DF2": -1.44, "RPBE-D3": -1.53, "HSE06-D3": -2.13, "ωB97M-V": -2.42}], "agreement": {"margin": 0.05, "all methods": {"on_each_member's_sign": {"agree": 8, "disagree": 0}, "on_each_pair's_order": {"agree": 23, "disagree": 4, "too_close_to_tell": 1}}, "rev-vdW-DF2 against r²SCAN+rVV10": {"on_each_member's_sign": {"agree": 8, "disagree": 0}, "on_each_pair's_order": {"agree": 27, "disagree": 1}, "mean_difference": 0.566, "mean_absolute_difference_as_percent_of_the_mean_size": 26.4, "mean_absolute_difference_in_changes_between_members_as_percent_of_their_mean_size": 28.5}, "RPBE-D3 against r²SCAN+rVV10": {"on_each_member's_sign": {"agree": 8, "disagree": 0}, "on_each_pair's_order": {"agree": 23, "disagree": 4, "too_close_to_tell": 1}, "mean_difference": 0.694, "mean_absolute_difference_as_percent_of_the_mean_size": 32.4, "mean_absolute_difference_in_changes_between_members_as_percent_of_their_mean_size": 48.7}, "HSE06-D3 against r²SCAN+rVV10": {"on_each_member's_sign": {"agree": 8, "disagree": 0}, "on_each_pair's_order": {"agree": 27, "disagree": 1}, "mean_difference": -0.045, "mean_absolute_difference_as_percent_of_the_mean_size": 6.9, "mean_absolute_difference_in_changes_between_members_as_percent_of_their_mean_size": 25.0}, "ωB97M-V against r²SCAN+rVV10": {"on_each_member's_sign": {"agree": 8, "disagree": 0}, "on_each_pair's_order": {"agree": 26, "disagree": 0, "too_close_to_tell": 2}, "mean_difference": -0.06, "mean_absolute_difference_as_percent_of_the_mean_size": 6.5, "mean_absolute_difference_in_changes_between_members_as_percent_of_their_mean_size": 22.2}}}]}